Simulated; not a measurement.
{"series": "Adsorption of Hf(NMe2)4 on monoclinic HfO₂(001)", "what_changes": "how the surface is ended", "about": "These values are gathered from the members' own records, and the series may have further members that aren't given here. A pair of members is compared in the methods that have both. The methods disagree on it if two put it in opposite orders, each by more than any stated margin, and it's otherwise too close to tell if one is within that margin. Signs are counted likewise. A percentage is null where the mean size is within the margin. Agreement between methods doesn't show that they're right.", "quantities": [{"quantity": "adsorption energy, in eV", "methods_and_checks": ["Plane-wave PAW DFT, with one adsorbate in a periodic slab's cell. A learned potential proposed the poses, r²SCAN+rVV10 relaxed the best, and the other functionals took its lowest structure, which they relaxed again on metals and left as it was elsewhere, so another form may be lower in them. Each value is for the lowest structure found in which the adsorbate stays whole, counted from the clean slab and the free adsorbate, and is negative for binding. A member that reacted in every start, or in effect in its lowest structure, is missing. Reactions weren't searched for and no barrier was calculated, so a member with no remark on a lower product may be only metastable too. Members can also differ in their cell, as each one's coverage shows, and unlike surfaces in their slab's thickness and in how fully they're ended."], "members": [{"member": "bare monoclinic HfO₂(001)", "note": "0.9 per nm²; N bonded to the surface's Hf at 2.15 Å, with 1 Hf–N bond much stretched; counted from another form of the clean slab, 0.36 eV below its first in r²SCAN+rVV10; its class is unchecked against measurements; its own record has a doubt", "r²SCAN+rVV10": -5.08, "rev-vdW-DF2": -4.35, "RPBE-D3": -4.27, "HSE06-D3": -5.2, "ωB97M-V": -5.52}, {"member": "fluorinated monoclinic HfO₂(001), with 7.6 bridging F per nm²", "note": "0.9 per nm²; Hf bonded to the surface's O at 2.16 Å; counted from a metastable form of the clean slab; its class is unchecked against measurements", "r²SCAN+rVV10": -3.54, "rev-vdW-DF2": -2.82, "RPBE-D3": -2.67, "HSE06-D3": -3.55, "ωB97M-V": -3.87}, {"member": "aminated monoclinic HfO₂(001), with 3.8 bridging NH₂ and 3.8 bridging OH per nm²", "note": "0.9 per nm²; Hf bonded to the surface's O at 2.12 Å; counted from a metastable form of the clean slab; the search also met a lower product of a reaction, at -2.02 eV in r²SCAN+rVV10; its class is unchecked against measurements", "r²SCAN+rVV10": -1.55, "rev-vdW-DF2": -0.96, "RPBE-D3": -1.14, "HSE06-D3": -1.67, "ωB97M-V": -1.86}, {"member": "hydroxylated monoclinic HfO₂(001), with 7.6 bridging OH per nm²", "note": "0.9 per nm²; Hf bonded to the surface's O at 2.17 Å; the search also met a lower product of a reaction, at -2.95 eV in r²SCAN+rVV10; its class is unchecked against measurements", "r²SCAN+rVV10": -2.41, "rev-vdW-DF2": -1.74, "RPBE-D3": -1.65, "HSE06-D3": -2.5, "ωB97M-V": -2.74}], "agreement": {"margin": 0.05, "all methods": {"on_each_member's_sign": {"agree": 4, "disagree": 0}, "on_each_pair's_order": {"agree": 6, "disagree": 0}}, "rev-vdW-DF2 against r²SCAN+rVV10": {"on_each_member's_sign": {"agree": 4, "disagree": 0}, "on_each_pair's_order": {"agree": 6, "disagree": 0}, "mean_difference": 0.678, "mean_absolute_difference_as_percent_of_the_mean_size": 21.5, "mean_absolute_difference_in_changes_between_members_as_percent_of_their_mean_size": 4.0}, "RPBE-D3 against r²SCAN+rVV10": {"on_each_member's_sign": {"agree": 4, "disagree": 0}, "on_each_pair's_order": {"agree": 6, "disagree": 0}, "mean_difference": 0.713, "mean_absolute_difference_as_percent_of_the_mean_size": 22.7, "mean_absolute_difference_in_changes_between_members_as_percent_of_their_mean_size": 12.2}, "HSE06-D3 against r²SCAN+rVV10": {"on_each_member's_sign": {"agree": 4, "disagree": 0}, "on_each_pair's_order": {"agree": 6, "disagree": 0}, "mean_difference": -0.085, "mean_absolute_difference_as_percent_of_the_mean_size": 2.7, "mean_absolute_difference_in_changes_between_members_as_percent_of_their_mean_size": 3.1}, "ωB97M-V against r²SCAN+rVV10": {"on_each_member's_sign": {"agree": 4, "disagree": 0}, "on_each_pair's_order": {"agree": 6, "disagree": 0}, "mean_difference": -0.352, "mean_absolute_difference_as_percent_of_the_mean_size": 11.2, "mean_absolute_difference_in_changes_between_members_as_percent_of_their_mean_size": 3.3}}}]}